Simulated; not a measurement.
{"series": "Adsorption of the hydrogen halides on fluorinated bixbyite Y₂O₃(111), with 3.1 bridging F per nm², beyond DFT", "what_changes": "the halogen", "about": "These values are gathered from the members' own records, and the series may have further members that aren't given here. A pair of members is compared in the methods that have both. The methods disagree on it if two put it in opposite orders, each by more than any stated margin, and it's otherwise too close to tell if one is within that margin. Signs are counted likewise. A percentage is null where the mean size is within the margin. Agreement between methods doesn't show that they're right.", "quantities": [{"quantity": "adsorption energy, in eV", "methods_and_checks": ["Plane-wave PAW DFT, with one adsorbate in a periodic slab's cell. A learned potential proposed the poses, r²SCAN+rVV10 relaxed the best, and the other functionals took its lowest structure, which they relaxed again on metals and left as it was elsewhere, so another form may be lower in them. Each value is for the lowest structure found in which the adsorbate stays whole, counted from the clean slab and the free adsorbate, and is negative for binding. A member that reacted in every start, or in effect in its lowest structure, is missing. Reactions weren't searched for and no barrier was calculated, so a member with no remark on a lower product may be only metastable too. Members can also differ in their cell, as each one's coverage shows, and unlike surfaces in their slab's thickness and in how fully they're ended. The methods beyond DFT are single points on r²SCAN+rVV10's structures. The RPA takes the whole slab and PBEsol's orbitals, and rSE adds renormalised single excitations. A CCSD(T)-corrected value is RPA+rSE's on the slab, or failing that r²SCAN+rVV10's, plus CCSD(T)'s difference from it on a capped cluster."], "members": [{"member": "HF", "note": "0.5 per nm²; F bonded to the surface's Y at 2.35 Å, hydrogen-bonded; the search also met a lower product of a reaction, at -2.40 eV in r²SCAN+rVV10; in r²SCAN+rVV10 its class is unchecked against measurements; in RPA+rSE its class is unchecked against measurements", "RPA+rSE": -1.01, "RPA": -0.96, "r²SCAN+rVV10": -1.13, "rev-vdW-DF2": -1.02, "RPBE-D3": -0.93, "HSE06-D3": -1.12, "ωB97M-V": -1.03}, {"member": "HCl", "note": "0.5 per nm²; Cl partly bonded to the surface's Y at 3.35 Å; the search also met a lower product of a reaction, at -2.74 eV in r²SCAN+rVV10; in r²SCAN+rVV10 its class is unchecked against measurements; in RPA+rSE its class is unchecked against measurements", "RPA+rSE": -0.37, "RPA": -0.26, "r²SCAN+rVV10": -0.38, "rev-vdW-DF2": -0.31, "RPBE-D3": -0.22, "HSE06-D3": -0.39, "ωB97M-V": -0.37}], "agreement": {"margin": 0.05, "all methods": {"on_each_member's_sign": {"agree": 2, "disagree": 0}, "on_each_pair's_order": {"agree": 1, "disagree": 0}}, "RPA against RPA+rSE": {"on_each_member's_sign": {"agree": 2, "disagree": 0}, "on_each_pair's_order": {"agree": 1, "disagree": 0}, "mean_difference": 0.08, "mean_absolute_difference_as_percent_of_the_mean_size": 11.6, "mean_absolute_difference_in_changes_between_members_as_percent_of_their_mean_size": 9.4}, "r²SCAN+rVV10 against RPA+rSE": {"on_each_member's_sign": {"agree": 2, "disagree": 0}, "on_each_pair's_order": {"agree": 1, "disagree": 0}, "mean_difference": -0.065, "mean_absolute_difference_as_percent_of_the_mean_size": 9.4, "mean_absolute_difference_in_changes_between_members_as_percent_of_their_mean_size": 17.2}, "rev-vdW-DF2 against RPA+rSE": {"on_each_member's_sign": {"agree": 2, "disagree": 0}, "on_each_pair's_order": {"agree": 1, "disagree": 0}, "mean_difference": 0.025, "mean_absolute_difference_as_percent_of_the_mean_size": 5.1, "mean_absolute_difference_in_changes_between_members_as_percent_of_their_mean_size": 10.9}, "RPBE-D3 against RPA+rSE": {"on_each_member's_sign": {"agree": 2, "disagree": 0}, "on_each_pair's_order": {"agree": 1, "disagree": 0}, "mean_difference": 0.115, "mean_absolute_difference_as_percent_of_the_mean_size": 16.7, "mean_absolute_difference_in_changes_between_members_as_percent_of_their_mean_size": 10.9}, "HSE06-D3 against RPA+rSE": {"on_each_member's_sign": {"agree": 2, "disagree": 0}, "on_each_pair's_order": {"agree": 1, "disagree": 0}, "mean_difference": -0.065, "mean_absolute_difference_as_percent_of_the_mean_size": 9.4, "mean_absolute_difference_in_changes_between_members_as_percent_of_their_mean_size": 14.1}, "ωB97M-V against RPA+rSE": {"on_each_member's_sign": {"agree": 2, "disagree": 0}, "on_each_pair's_order": {"agree": 1, "disagree": 0}, "mean_difference": -0.01, "mean_absolute_difference_as_percent_of_the_mean_size": 1.4, "mean_absolute_difference_in_changes_between_members_as_percent_of_their_mean_size": 3.1}}}]}